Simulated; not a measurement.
{"reaction": "NbF5 + Zn(C2H5)2 → Nb(C2H5)F4 + Zn(C2H5)F", "what": "Exchange of ligands in the gas: F on Nb changes places with C2H5 on the Zn of Zn(C2H5)2.", "about": "One reaction of two uncharged molecules in the gas. The first is a precursor for atomic layer or chemical vapour deposition, a fragment of one or the product of its earlier exchanges, and the other a co-reactant, etchant, by-product or radical that it may meet. Such reactions run where doses overlap, and are only analogues of those on a surface. The reaction was listed by rule, so the same pair may react faster in another way, and its molecules may never have been made. Each is taken as a monomer, though some, such as BH3 and many of Al's, dimerise. Formulas show which atoms are joined, and no multiple bonds.", "method": {"program": "PySCF 2.15.1, in Gaussian basis sets with density fitting. Elements beyond Kr have scalar-relativistic core potentials, and lighter ones no relativity.", "search": "The learned potential OrbMol-v2 searched each molecule's shapes, conformers and spins. It sought the path from random guesses with the bonds half made, and by drawing the free molecules together, and followed each saddle down on both sides. Isomers of one complex are taken to interconvert freely.", "structures": "The lowest few forms of each molecule and the lowest path's saddles were relaxed in ωB97X-D3(BJ), in def2-TZVP with def2-SVP on C and H. So were that path's intermediates, and the reactants' complex and the deepest one where the potential binds them by over 34 kJ/mol, in one whole spin. That functional also gave the harmonic vibrations (by finite differences), the dipoles, the Mayer bond orders and the Hirshfeld charges, whose free atoms are spherical, spin-restricted Hartree–Fock ones.", "energies": "Single points on those structures in def2-TZVPD, with no counterpoise correction. ωB97M-V is the main method, and each molecule has the spin that is lowest in it. Open shells are unrestricted, and so is a singlet saddle, pair's complex or molecule with a partly filled d shell, where ωB97X-D3(BJ) finds that lower. Those states were tested for stability only in that functional, from which the others start. The d⁰ molecules of Cr, Ru and Os were tested too, unless a doubt says otherwise, but are taken as open shells only where all four functionals prefer that by 8 kJ/mol or more, since exact exchange favours it. Other singlet molecules are restricted and untested. r²SCAN has no exact exchange, and usually puts barriers too low. Spin–orbit coupling is left out, but for the levels of free O, OH and halogen atoms, which are from separate first-order PBE0 runs in our DFT code.", "CCSD(T)": "On restricted Hartree–Fock orbitals with a frozen core, in def2-TZVPP, plus MP2's change on going to def2-QZVPP. It isn't extrapolated to a complete basis. Transition metals' outer s and p shells, and the d shells of Ga to Br and In to I, are correlated in these valence bases with no counterpoise correction, which overbinds their saddles and complexes (by up to 26 kJ/mol, or 39%, in a few tests in MP2).", "thermal_terms": "Ideal gases at 1 bar, of rigid rotors with unscaled harmonic vibrations, each in one conformer. The entropy of modes under about 100 cm⁻¹ is damped by Grimme's formula. All the methods share these terms.", "rates": "Transition-state theory from the free reactants over each saddle, with Eckart's tunnelling. That is in series with their meeting, as hard spheres 5 Å across, and with the products' parting, by detailed balance with such a meeting (or for a single product, with its falling apart at kT/h). They're forward rates, in the limit of high pressure, with any complex in a steady state. An error of 10 kJ/mol changes one eightfold at 300 °C. The shared entropies' error can be tenfold too, and isn't in the spread."}, "known_errors": ["Against measurements on small molecules, ωB97M-V missed three of our five marks. Its reaction enthalpies are off by 7 kJ/mol on average (8%) in 27 cases with no transition metal, which passed, and by 20 (24%) in 14 with one, which missed. Its 16 rates of abstraction are off threefold on average, which passed. Its 12 other rates are off twentyfold, and their changes between like cases by 106%, which missed. The worst are its only two of transition metals: Ti(NMe2)4 with NH3 is ten million times too slow, for no known reason, and Fe(CO)4 with H2, which changes spin, 20,000 times too fast. Its 20 activation energies are off by 7 kJ/mol (42%), which missed. In that order CCSD(T), which lacks that Ti case, is off by 6%, 16%, elevenfold, eightfold and 21%. Four more cases have no calculated rate. Nearly all the rates are of silanes and germanes, and none is of Mo, W, Ru, Rh or Ir, nor of an exchange between centres, a silylation, an addition to an oxo or a transfer of O.", "In 47 random cases with a rate, most of them small, a separate search from other random starts gave one over ten times higher in 1 (2%), by 300,000 times, and over ten times lower in 2.", "DFT refines only the potential's lowest saddle for a stage, unless that fails. "], "molecules": {"NbF5": {"spin": "singlet", "reacting_bonds": ["Nb–F 1.87 Å, order 0.93"], "charges_e": ["Nb +1.16"], "dipole_D": 0.01, "symmetry_number": 6}, "Zn(C2H5)2": {"spin": "singlet", "reacting_bonds": ["Zn–C 1.96 Å, order 0.97"], "charges_e": ["Zn +0.48"], "dipole_D": 0.13, "symmetry_number": 2}, "Nb(C2H5)F4": {"spin": "singlet", "reacting_bonds": ["Nb–C 2.12 Å, order 1.07"], "charges_e": ["Nb +1.04"], "dipole_D": 2.14, "symmetry_number": 1}, "Zn(C2H5)F": {"spin": "singlet", "reacting_bonds": ["Zn–F 1.76 Å, order 0.79"], "charges_e": ["Zn +0.56"], "dipole_D": 2.9, "symmetry_number": 1}}, "reaction_enthalpy_at_298_K_kJ_mol": {"ωB97M-V": 32.6, "PW6B95-D3(BJ)": 28.5, "PBE0-D3(BJ)": 32.1, "r²SCAN-D4": 37.8, "CCSD(T)": 35.0, "range": "9.3 kJ/mol, 28% of their mean size", "signs": "agree"}, "of_which_zero_point_kJ_mol": 1.0, "reaction_entropy_at_298_K_J_mol_K": 7.9, "ωB97M-V_reaction_free_energy_at_1_bar_kJ_mol": {"100 °C": 29.5, "200 °C": 28.4, "300 °C": 27.3, "400 °C": 26.2}, "paths": [{"whole_spin": "singlet", "tries": 80, "path": "The lowest found. A lower one may exist.", "stages": [{"no_barrier": "On the potential the free reactants can fall together into the products' complex with no barrier. ωB97X-D3(BJ) single points at 24 places on that approach, from +2 to -70 kJ/mol over those molecules in their lowest spins, show none over 4 kJ/mol, though one between two of them wouldn't show, and that functional and basis tend to bind more than ωB97M-V does."}], "lowest_complexes_found": [{"what": "the products' complex", "enthalpy_over_the_free_reactants_at_298_K_kJ_mol": {"ωB97M-V": -72.5, "PW6B95-D3(BJ)": -76.1, "PBE0-D3(BJ)": -58.2, "r²SCAN-D4": -64.8, "range": "17.9 kJ/mol, 26% of their mean size", "signs": "agree"}, "entropy_at_298_K_J_mol_K": -165.4, "parting": ["Nb–F 2.04 Å, order 0.52", "Zn–C 4.05 Å, order 0.00"], "forming": ["Nb–C 2.12 Å, order 1.13", "Zn–F 2.05 Å, order 0.28"], "other_bonds_between_the_two": ["F–Zn 2.16 Å, order 0.21", "F–Zn 2.13 Å, order 0.22"], "charge_on_the_first_reactants_atoms_e": -0.26}]}], "rates": {"no_saddle": "The methods enter only by the reaction's free energy, so their agreement says nothing of the rate's error.", "°C": [100, 200, 300, 400], "log10_rate_constant_cm3_per_molecule_and_s": {"ωB97M-V": [-13.7, -12.7, -12.0, -11.5], "PW6B95-D3(BJ)": [-13.1, -12.2, -11.6, -11.2], "PBE0-D3(BJ)": [-13.6, -12.6, -11.9, -11.5], "r²SCAN-D4": [-14.4, -13.2, -12.5, -11.9], "CCSD(T)": [-14.1, -12.9, -12.2, -11.7], "range": [1.3, 1.0, 0.9, 0.7]}, "ωB97M-V_log10_chance_per_collision": [-4.1, -3.1, -2.5, -2.0], "ωB97M-V_limited_at_300_°C_by": "the products' parting, so this is only a ceiling, and the need to line up can make the real rate far lower"}, "run_times": ["search over shapes, conformers and spins, with the learned potential OrbMol-v2, 4 runs (6 to 15 atoms): 17 to 36 s each on 4 vCPUs (AMD EPYC).", "ωB97X-D3(BJ) relaxations and vibrations, and single points in four functionals, in PySCF, 3 runs (6 to 15 atoms): 133 to 797 s each on 8 vCPUs (AMD EPYC).", "ωB97X-D3(BJ) relaxations and vibrations, and single points in four functionals, in PySCF (9 atoms): 162 s on 4 vCPUs (AMD EPYC).", "search for a reaction's path, with the learned potential OrbMol-v2 (21 atoms): 699 s on 16 vCPUs (AMD EPYC).", "ωB97X-D3(BJ) single points along a path, in PySCF (21 atoms): 547 s on 16 vCPUs (AMD EPYC).", "ωB97X-D3(BJ) relaxation of a complex, its vibrations, and single points in four functionals, in PySCF (21 atoms): 2,067 s on 16 vCPUs (AMD EPYC).", "CCSD(T) in a triple-zeta basis, and MP2 in that and a quadruple-zeta one, in PySCF, 2 runs (6 to 9 atoms): 430 to 463 s each on 8 vCPUs (AMD EPYC).", "CCSD(T) in a triple-zeta basis, and MP2 in that and a quadruple-zeta one, in PySCF, 2 runs (12 to 15 atoms): 1,480 to 1,568 s each on 16 vCPUs (AMD EPYC, Intel Xeon)."]}